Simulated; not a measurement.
{"formula": "Tl4AtCl3", "space_group": "Cmmm", "property": "Bader charges", "method": {"name": "r²SCAN+rVV10, with Bader's analysis of the density", "program": "our DFT code", "known_error": "In our tests on over 100 crystals, our DFT code's and VASP's mean charges of an element differed by 0.01 e in the median, and by about 0.3 e at most, in perchlorates, where our DFT code's match a calculation with all the electrons."}, "notes": ["A Bader charge is not an oxidation state: in a salt it's usually smaller, and in an alloy it also counts how the atoms share the space.", "Our own script averages the atoms' charges, and gives any maximum of the density on a bond between two like atoms of a non-metal or metalloid to those atoms.", "The values leave out spin–orbit coupling.", "The remaining notes are on the crystal's structure and ground state.", "Nearly all the compounds of At from which the hull is built are copies of like elements' compounds, so a missing competing phase is likelier than usual.", "Spin–orbit coupling, left out unless a result names it, is strong in At. In our r²SCAN tests it raised four astatides' formation energies by 0.2 eV per At atom, lowered KAtF₄'s by as much, and narrowed the astatides' gaps by up to 0.9 eV.", "Without spin–orbit coupling, the gap in r²SCAN+rVV10 of a halide of Tl or Pb is typically about 10% too narrow.", "With spin–orbit coupling a gap in r²SCAN+rVV10 is usually too narrow, so it needn't be nearer the real one than the gap without."], "values": {"mean_charges_e": {"Tl": 0.67, "At": -0.48, "Cl": -0.74}, "mean_basin_volumes_Å3": {"Tl": 32.7, "At": 50.3, "Cl": 33.3}}, "structure": {"cell": {"a": 9.128, "b": 13.111, "c": 4.695}, "sites": [["Tl", "4g", 0.2251, 0, 0], ["Tl", "4j", 0, 0.2385, 0.5], ["At", "2c", 0.5, 0, 0.5], ["Cl", "2d", 0, 0, 0.5], ["Cl", "4e", 0.25, 0.25, 0]], "relaxed_in": "r²SCAN+rVV10", "starting_structure": "a guess, made by putting other elements into another crystal's structure, with its cell estimated from like compounds, by learned potentials and a fit to DFT's volumes"}, "ground_state": {"method": "r²SCAN+rVV10", "program": "our DFT code", "energy_above_hull_meV_per_atom": 56, "magnetic_order": "none"}, "run_times": {"this_property": ["Our DFT code, r²SCAN+rVV10 single point with Bader charges (8 atoms, 128 k-points): 20 s on 4 vCPUs (Intel Xeon)."]}}